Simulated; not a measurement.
{"reaction": "SiCl4 + (CH3)3CNH2 → SiCl3NHC(CH3)3 + HCl", "what": "Protolysis in the gas: the (CH3)3CNH of (CH3)3CNH2 takes the place of Cl on Si, and that leaves with its H.", "about": "One reaction of two uncharged molecules in the gas. The first is a precursor for atomic layer or chemical vapour deposition, a fragment of one or the product of its earlier exchanges, and the other a co-reactant, etchant, by-product or radical that it may meet. Such reactions run where doses overlap, and are only analogues of those on a surface. The reaction was listed by rule, so the same pair may react faster in another way, and its molecules may never have been made. Each is taken as a monomer, though some, such as BH3 and many of Al's, dimerise. Formulas show which atoms are joined, and no multiple bonds.", "method": {"program": "PySCF 2.15.1, in Gaussian basis sets with density fitting. Elements beyond Kr have scalar-relativistic core potentials, and lighter ones no relativity.", "search": "The learned potential OrbMol-v2 searched each molecule's shapes, conformers and spins. It sought the path from random guesses with the bonds half made, and by drawing the free molecules together, and followed each saddle down on both sides. Isomers of one complex are taken to interconvert freely.", "structures": "The lowest few forms of each molecule and the lowest path's saddles were relaxed in ωB97X-D3(BJ), in def2-TZVP with def2-SVP on C and H. So were that path's intermediates, and the reactants' complex and the deepest one where the potential binds them by over 34 kJ/mol, in one whole spin. That functional also gave the harmonic vibrations (by finite differences), the dipoles, the Mayer bond orders and the Hirshfeld charges, whose free atoms are spherical, spin-restricted Hartree–Fock ones.", "energies": "Single points on those structures in def2-TZVPD, with no counterpoise correction. ωB97M-V is the main method, and each molecule has the spin that is lowest in it. Open shells are unrestricted, and so is a singlet saddle, pair's complex or molecule with a partly filled d shell, where ωB97X-D3(BJ) finds that lower. Those states were tested for stability only in that functional, from which the others start. The d⁰ molecules of Cr, Ru and Os were tested too, unless a doubt says otherwise, but are taken as open shells only where all four functionals prefer that by 8 kJ/mol or more, since exact exchange favours it. Other singlet molecules are restricted and untested. r²SCAN has no exact exchange, and usually puts barriers too low. Spin–orbit coupling is left out, but for the levels of free O, OH and halogen atoms, which are from separate first-order PBE0 runs in our DFT code.", "CCSD(T)": "On restricted Hartree–Fock orbitals with a frozen core, in def2-TZVPP, plus MP2's change on going to def2-QZVPP. It isn't extrapolated to a complete basis. Transition metals' outer s and p shells, and the d shells of Ga to Br and In to I, are correlated in these valence bases with no counterpoise correction, which overbinds their saddles and complexes (by up to 26 kJ/mol, or 39%, in a few tests in MP2).", "thermal_terms": "Ideal gases at 1 bar, of rigid rotors with unscaled harmonic vibrations, each in one conformer. The entropy of modes under about 100 cm⁻¹ is damped by Grimme's formula. All the methods share these terms.", "rates": "Transition-state theory from the free reactants over each saddle, with Eckart's tunnelling. That is in series with their meeting, as hard spheres 5 Å across, and with the products' parting, by detailed balance with such a meeting (or for a single product, with its falling apart at kT/h). They're forward rates, in the limit of high pressure, with any complex in a steady state. An error of 10 kJ/mol changes one eightfold at 300 °C. The shared entropies' error can be tenfold too, and isn't in the spread."}, "known_errors": ["Against measurements on small molecules, ωB97M-V missed three of our five marks. Its reaction enthalpies are off by 7 kJ/mol on average (8%) in 27 cases with no transition metal, which passed, and by 20 (24%) in 14 with one, which missed. Its 16 rates of abstraction are off threefold on average, which passed. Its 12 other rates are off twentyfold, and their changes between like cases by 106%, which missed. The worst are its only two of transition metals: Ti(NMe2)4 with NH3 is ten million times too slow, for no known reason, and Fe(CO)4 with H2, which changes spin, 20,000 times too fast. Its 20 activation energies are off by 7 kJ/mol (42%), which missed. In that order CCSD(T), which lacks that Ti case, is off by 6%, 16%, elevenfold, eightfold and 21%. Four more cases have no calculated rate. Nearly all the rates are of silanes and germanes, and none is of Mo, W, Ru, Rh or Ir, nor of an exchange between centres, a silylation, an addition to an oxo or a transfer of O.", "In 47 random cases with a rate, most of them small, a separate search from other random starts gave one over ten times higher in 1 (2%), by 300,000 times, and over ten times lower in 2.", "DFT refines only the potential's lowest saddle for a stage, unless that fails. "], "molecules": {"SiCl4": {"spin": "singlet", "reacting_bonds": ["Si–Cl 2.02 Å, order 1.25"], "charges_e": ["Si +0.34"], "dipole_D": 0.01, "symmetry_number": 12}, "(CH3)3CNH2": {"spin": "singlet", "reacting_bonds": ["H–N 1.02 Å, order 0.99"], "dipole_D": 1.29, "symmetry_number": 1}, "SiCl3NHC(CH3)3": {"spin": "singlet", "reacting_bonds": ["Si–N 1.68 Å, order 1.31"], "charges_e": ["Si +0.38"], "dipole_D": 3.02, "symmetry_number": 1}, "HCl": {"spin": "singlet", "reacting_bonds": ["H–Cl 1.28 Å, order 0.99"], "dipole_D": 1.26, "symmetry_number": 1}}, "reaction_enthalpy_at_298_K_kJ_mol": {"ωB97M-V": 7.3, "PW6B95-D3(BJ)": 8.6, "PBE0-D3(BJ)": 10.0, "r²SCAN-D4": 12.4, "CCSD(T)": 6.6, "range": "5.8 kJ/mol, 65% of their mean size", "signs": "agree"}, "of_which_zero_point_kJ_mol": -11.2, "reaction_entropy_at_298_K_J_mol_K": -11.9, "ωB97M-V_reaction_free_energy_at_1_bar_kJ_mol": {"100 °C": 12.3, "200 °C": 14.2, "300 °C": 16.0, "400 °C": 17.8}, "paths": [{"whole_spin": "singlet", "tries": 224, "path": "The lowest found. A lower one may exist.", "stages": [{"saddle_between": "the reactants' complex and the products' complex, by descents on the potential, whose saddle is like this one", "imaginary_mode_cm-1": "168i", "enthalpy_over_the_free_reactants_at_298_K_kJ_mol": {"ωB97M-V": 50.1, "PW6B95-D3(BJ)": 51.9, "PBE0-D3(BJ)": 44.4, "r²SCAN-D4": 48.0, "range": "7.5 kJ/mol, 15% of their mean size", "signs": "agree"}, "of_which_zero_point_kJ_mol": 4.2, "entropy_at_298_K_J_mol_K": -173.2, "parting": ["Si–Cl 2.93 Å, order 0.30", "H–N 1.09 Å, order 0.72"], "forming": ["Si–N 1.83 Å, order 0.92", "H–Cl 1.82 Å, order 0.34"], "charge_on_the_first_reactants_atoms_e": -0.33, "structure_Å": "Cl 0.00 0.00 0.00; Si -0.83 -1.43 -1.22; Cl -1.84 -2.60 0.05; Cl -2.39 -2.97 -3.17; Cl 0.74 -2.25 -2.17; C -3.78 -0.07 -1.16; H -4.06 -1.09 -1.46; H -4.69 0.54 -1.07; H -3.30 -0.10 -0.17; C -2.86 0.56 -2.20; C -3.57 0.69 -3.55; H -4.44 1.37 -3.45; H -2.90 1.11 -4.31; H -3.93 -0.29 -3.89; C -2.34 1.92 -1.73; H -3.18 2.62 -1.64; H -1.84 1.86 -0.76; H -1.63 2.35 -2.46; N -1.68 -0.37 -2.45; H -0.95 0.14 -2.95; H -2.03 -1.19 -3.08"}]}], "rates": {"°C": [100, 200, 300, 400], "log10_rate_constant_cm3_per_molecule_and_s": {"ωB97M-V": [-22.6, -21.0, -20.0, -19.3], "PW6B95-D3(BJ)": [-22.8, -21.2, -20.2, -19.4], "PBE0-D3(BJ)": [-21.8, -20.4, -19.5, -18.8], "r²SCAN-D4": [-22.3, -20.8, -19.8, -19.1], "range": [1.0, 0.8, 0.7, 0.6]}, "ωB97M-V_log10_chance_per_collision": [-13.1, -11.6, -10.6, -9.9], "ωB97M-V_limited_at_300_°C_by": "a saddle", "ωB97M-V_tunnelling_factor_at_the_highest_saddle": [1.0, 1.0, 1.0, 1.0]}, "run_times": ["search over shapes, conformers and spins, with the learned potential OrbMol-v2, 4 runs (2 to 19 atoms): 10 to 45 s each on 4 vCPUs (AMD EPYC, Intel Xeon).", "ωB97X-D3(BJ) relaxations and vibrations, and single points in four functionals, in PySCF, 2 runs (5 to 19 atoms): 105 to 1,623 s each on 8 vCPUs (AMD EPYC, Intel Xeon).", "ωB97X-D3(BJ) relaxations and vibrations, and single points in four functionals, in PySCF, 2 runs (2 to 16 atoms): 8 to 340 s each on 4 vCPUs (AMD EPYC).", "search for a reaction's path, with the learned potential OrbMol-v2, 2 runs (21 atoms): 730 to 1,108 s each on 16 vCPUs (AMD EPYC).", "ωB97X-D3(BJ) saddle search and vibrations, and single points in four functionals, in PySCF (21 atoms): 1,507 s on 16 vCPUs (AMD EPYC).", "CCSD(T) in a triple-zeta basis, and MP2 in that and a quadruple-zeta one, in PySCF (5 atoms): 164 s on 8 vCPUs (AMD EPYC).", "CCSD(T) in a triple-zeta basis, and MP2 in that and a quadruple-zeta one, in PySCF (16 atoms): 439 s on 16 vCPUs (AMD EPYC).", "CCSD(T) in a triple-zeta basis, and MP2 in that and a quadruple-zeta one, in PySCF (19 atoms): 3,498 s on 32 vCPUs (Intel Xeon).", "CCSD(T) in a triple-zeta basis, and MP2 in that and a quadruple-zeta one, in PySCF (2 atoms): 4 s on 4 vCPUs (AMD EPYC)."]}